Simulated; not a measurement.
{"formula": "Lu2Ti4O11", "space_group": "C2/c", "property": "infrared spectrum", "method": {"name": "r²SCAN, from the harmonic vibrations at Γ and the Born charges", "program": "dft", "known_error": "In our tests of r²SCAN on 200 measured infrared and Raman lines of 41 crystals, half of the frequencies were within 1.6% and nine in ten within 7%, soft ones worst, but no intensity was compared with a measurement."}, "notes": ["By symmetry, the optical modes are 25Ag + 26Bg, seen in Raman spectra alone; and 24Au + 24Bu, seen in infrared spectra alone.", "Only a few kinds of bond are examined in naming a mode's motion, so it may also stretch others.", "The lines are at their harmonic, transverse frequencies. Stability away from Γ wasn't calculated. Intensities are areas, averaged over directions and for a mole of the formula as it's written. A relative one has the largest as 100, and is null where symmetry forbids the line. Brackets give the direction of the field that is absorbed. Only the main shares of the kinetic energy are given.", "The remaining notes are on the crystal's structure and ground state.", "In a wide-gap oxide of Ti, V, Nb, Ta, Mo or W, the gap in r²SCAN is typically 0 to 15% below the measured edge of absorption, by our tests."], "values": {"infrared_active_lines": 48, "strongest_line_cm-1": 194, "its_intensity_km_per_mol": 3117, "total_intensity_km_per_mol": 23898, "highest_polar_longitudinal_frequency_cm-1": 820, "lines": [{"frequency_cm-1": 65, "symmetry": "Bg", "relative_intensity": null, "raman_active": true, "kinetic_energy": "Lu 75%, Ti 17%"}, {"frequency_cm-1": 68, "symmetry": "Ag", "relative_intensity": null, "raman_active": true, "kinetic_energy": "Lu 61%, Ti 24%, O 15%"}, {"frequency_cm-1": 77, "symmetry": "Bu (⊥ b)", "relative_intensity": 0, "raman_active": false, "kinetic_energy": "Lu 74%, Ti 18%"}, {"frequency_cm-1": 86, "symmetry": "Au (∥ b)", "relative_intensity": 0, "raman_active": false, "kinetic_energy": "Lu 84%"}, {"frequency_cm-1": 90, "symmetry": "Ag", "relative_intensity": null, "raman_active": true, "kinetic_energy": "Lu 82%"}, {"frequency_cm-1": 93, "symmetry": "Bg", "relative_intensity": null, "raman_active": true, "kinetic_energy": "Lu 74%, Ti 18%"}, {"frequency_cm-1": 108, "symmetry": "Bg", "relative_intensity": null, "raman_active": true, "kinetic_energy": "Lu 73%, Ti 23%"}, {"frequency_cm-1": 108, "symmetry": "Ag", "relative_intensity": null, "raman_active": true, "kinetic_energy": "Lu 87%"}, {"frequency_cm-1": 117, "symmetry": "Bu (⊥ b)", "relative_intensity": 7, "raman_active": false, "kinetic_energy": "Ti 58%, Lu 29%"}, {"frequency_cm-1": 119, "symmetry": "Ag", "relative_intensity": null, "raman_active": true, "kinetic_energy": "Ti 60%, Lu 28%"}, {"frequency_cm-1": 126, "symmetry": "Au (∥ b)", "relative_intensity": 10, "raman_active": false, "kinetic_energy": "Lu 67%, O 17%, Ti 16%"}, {"frequency_cm-1": 128, "symmetry": "Bg", "relative_intensity": null, "raman_active": true, "kinetic_energy": "Ti 59%, Lu 32%"}, {"frequency_cm-1": 140, "symmetry": "Bu (⊥ b)", "relative_intensity": 19, "raman_active": false, "kinetic_energy": "O 43%, Lu 41%, Ti 15%"}, {"frequency_cm-1": 141, "symmetry": "Au (∥ b)", "relative_intensity": 1, "raman_active": false, "kinetic_energy": "Lu 51%, Ti 27%, O 21%"}, {"frequency_cm-1": 161, "symmetry": "Bg", "relative_intensity": null, "raman_active": true, "kinetic_energy": "O 45%, Ti 43%"}, {"frequency_cm-1": 167, "symmetry": "Ag", "relative_intensity": null, "raman_active": true, "kinetic_energy": "Ti 84%"}, {"frequency_cm-1": 168, "symmetry": "Au (∥ b)", "relative_intensity": 0, "raman_active": false, "kinetic_energy": "O 51%, Lu 29%, Ti 20%"}, {"frequency_cm-1": 182, "symmetry": "Bu (⊥ b)", "relative_intensity": 31, "raman_active": false, "kinetic_energy": "Ti 45%, O 40%, Lu 15%"}, {"frequency_cm-1": 187, "symmetry": "Au (∥ b)", "relative_intensity": 13, "raman_active": false, "kinetic_energy": "Ti 53%, O 46%"}, {"frequency_cm-1": 194, "symmetry": "Bu (⊥ b)", "relative_intensity": 100, "raman_active": false, "kinetic_energy": "O 55%, Ti 23%, Lu 22%"}, {"frequency_cm-1": 200, "symmetry": "Bg", "relative_intensity": null, "raman_active": true, "kinetic_energy": "Ti 53%, O 42%"}, {"frequency_cm-1": 203, "symmetry": "Ag", "relative_intensity": null, "raman_active": true, "kinetic_energy": "O 86%"}, {"frequency_cm-1": 205, "symmetry": "Bg", "relative_intensity": null, "raman_active": true, "kinetic_energy": "O 61%, Ti 28%"}, {"frequency_cm-1": 208, "symmetry": "Au (∥ b)", "relative_intensity": 69, "raman_active": false, "kinetic_energy": "O 54%, Ti 46%"}, {"frequency_cm-1": 214, "symmetry": "Bu (⊥ b)", "relative_intensity": 3, "raman_active": false, "kinetic_energy": "O 59%, Ti 40%"}, {"frequency_cm-1": 222, "symmetry": "Bu (⊥ b)", "relative_intensity": 2, "raman_active": false, "kinetic_energy": "O 54%, Ti 44%"}, {"frequency_cm-1": 232, "symmetry": "Au (∥ b)", "relative_intensity": 8, "raman_active": false, "kinetic_energy": "O 88%"}, {"frequency_cm-1": 234, "symmetry": "Ag", "relative_intensity": null, "raman_active": true, "kinetic_energy": "O 80%, Ti 17%"}, {"frequency_cm-1": 237, "symmetry": "Bg", "relative_intensity": null, "raman_active": true, "kinetic_energy": "O 60%, Ti 39%"}, {"frequency_cm-1": 242, "symmetry": "Ag", "relative_intensity": null, "raman_active": true, "kinetic_energy": "O 64%, Ti 27%"}, {"frequency_cm-1": 242, "symmetry": "Au (∥ b)", "relative_intensity": 0, "raman_active": false, "kinetic_energy": "Ti 51%, O 45%"}, {"frequency_cm-1": 246, "symmetry": "Bg", "relative_intensity": null, "raman_active": true, "kinetic_energy": "O 78%, Ti 20%"}, {"frequency_cm-1": 253, "symmetry": "Ag", "relative_intensity": null, "raman_active": true, "kinetic_energy": "O 76%, Ti 20%"}, {"frequency_cm-1": 261, "symmetry": "Au (∥ b)", "relative_intensity": 12, "raman_active": false, "kinetic_energy": "O 62%, Ti 36%"}, {"frequency_cm-1": 267, "symmetry": "Bu (⊥ b)", "relative_intensity": 14, "raman_active": false, "kinetic_energy": "O 68%, Ti 28%"}, {"frequency_cm-1": 278, "symmetry": "Ag", "relative_intensity": null, "raman_active": true, "kinetic_energy": "O 83%"}, {"frequency_cm-1": 292, "symmetry": "Au (∥ b)", "relative_intensity": 38, "raman_active": false, "kinetic_energy": "O 57%, Ti 39%"}, {"frequency_cm-1": 292, "symmetry": "Bu (⊥ b)", "relative_intensity": 5, "raman_active": false, "kinetic_energy": "O 63%, Ti 30%"}, {"frequency_cm-1": 298, "symmetry": "Bg", "relative_intensity": null, "raman_active": true, "kinetic_energy": "O 73%, Ti 23%"}, {"frequency_cm-1": 306, "symmetry": "Ag", "relative_intensity": null, "raman_active": true, "kinetic_energy": "O 70%, Ti 30%"}, {"frequency_cm-1": 317, "symmetry": "Bu (⊥ b)", "relative_intensity": 0, "raman_active": false, "kinetic_energy": "O 72%, Ti 25%"}, {"frequency_cm-1": 317, "symmetry": "Bg", "relative_intensity": null, "raman_active": true, "kinetic_energy": "O 54%, Ti 44%"}, {"frequency_cm-1": 319, "symmetry": "Bu (⊥ b)", "relative_intensity": 0, "raman_active": false, "kinetic_energy": "O 65%, Ti 33%"}, {"frequency_cm-1": 335, "symmetry": "Au (∥ b)", "relative_intensity": 3, "raman_active": false, "kinetic_energy": "O 92%"}, {"frequency_cm-1": 336, "symmetry": "Bg", "relative_intensity": null, "raman_active": true, "kinetic_energy": "O 87%"}, {"frequency_cm-1": 338, "symmetry": "Bg", "relative_intensity": null, "raman_active": true, "kinetic_energy": "O 70%, Ti 30%"}, {"frequency_cm-1": 342, "symmetry": "Bu (⊥ b)", "relative_intensity": 32, "raman_active": false, "kinetic_energy": "O 82%, Ti 17%"}, {"frequency_cm-1": 347, "symmetry": "Au (∥ b)", "relative_intensity": 1, "raman_active": false, "kinetic_energy": "O 56%, Ti 42%"}, {"frequency_cm-1": 349, "symmetry": "Ag", "relative_intensity": null, "raman_active": true, "kinetic_energy": "O 66%, Ti 33%"}, {"frequency_cm-1": 368, "symmetry": "Bg", "relative_intensity": null, "raman_active": true, "kinetic_energy": "O 78%, Ti 22%"}, {"frequency_cm-1": 374, "symmetry": "Bu (⊥ b)", "relative_intensity": 26, "raman_active": false, "kinetic_energy": "O 70%, Ti 29%"}, {"frequency_cm-1": 378, "symmetry": "Bu (⊥ b)", "relative_intensity": 6, "raman_active": false, "kinetic_energy": "O 85%, Ti 15%"}, {"frequency_cm-1": 385, "symmetry": "Bg", "relative_intensity": null, "raman_active": true, "kinetic_energy": "O 83%, Ti 17%"}, {"frequency_cm-1": 390, "symmetry": "Au (∥ b)", "relative_intensity": 42, "raman_active": false, "kinetic_energy": "O 57%, Ti 42%"}, {"frequency_cm-1": 392, "symmetry": "Ag", "relative_intensity": null, "raman_active": true, "kinetic_energy": "O 58%, Ti 39%"}, {"frequency_cm-1": 405, "symmetry": "Ag", "relative_intensity": null, "raman_active": true, "kinetic_energy": "O 54%, Ti 46%"}, {"frequency_cm-1": 411, "symmetry": "Au (∥ b)", "relative_intensity": 24, "raman_active": false, "kinetic_energy": "O 72%, Ti 28%"}, {"frequency_cm-1": 422, "symmetry": "Ag", "relative_intensity": null, "raman_active": true, "kinetic_energy": "O 72%, Ti 28%", "motion": "stretches Ti–O"}, {"frequency_cm-1": 423, "symmetry": "Bu (⊥ b)", "relative_intensity": 5, "raman_active": false, "kinetic_energy": "O 93%", "motion": "stretches Ti–O"}, {"frequency_cm-1": 426, "symmetry": "Bg", "relative_intensity": null, "raman_active": true, "kinetic_energy": "O 80%, Ti 20%"}, {"frequency_cm-1": 437, "symmetry": "Ag", "relative_intensity": null, "raman_active": true, "kinetic_energy": "O 93%", "motion": "stretches Ti–O"}, {"frequency_cm-1": 437, "symmetry": "Bg", "relative_intensity": null, "raman_active": true, "kinetic_energy": "O 79%, Ti 20%"}, {"frequency_cm-1": 440, "symmetry": "Au (∥ b)", "relative_intensity": 13, "raman_active": false, "kinetic_energy": "O 89%", "motion": "stretches Ti–O"}, {"frequency_cm-1": 454, "symmetry": "Bg", "relative_intensity": null, "raman_active": true, "kinetic_energy": "O 87%", "motion": "stretches Ti–O"}, {"frequency_cm-1": 457, "symmetry": "Ag", "relative_intensity": null, "raman_active": true, "kinetic_energy": "O 77%, Ti 23%", "motion": "stretches Ti–O"}, {"frequency_cm-1": 458, "symmetry": "Au (∥ b)", "relative_intensity": 0, "raman_active": false, "kinetic_energy": "O 88%", "motion": "stretches Ti–O"}, {"frequency_cm-1": 462, "symmetry": "Bu (⊥ b)", "relative_intensity": 29, "raman_active": false, "kinetic_energy": "O 95%"}, {"frequency_cm-1": 473, "symmetry": "Au (∥ b)", "relative_intensity": 0, "raman_active": false, "kinetic_energy": "O 77%, Ti 21%"}, {"frequency_cm-1": 477, "symmetry": "Ag", "relative_intensity": null, "raman_active": true, "kinetic_energy": "O 84%, Ti 16%", "motion": "stretches Ti–O"}, {"frequency_cm-1": 481, "symmetry": "Bu (⊥ b)", "relative_intensity": 62, "raman_active": false, "kinetic_energy": "O 76%, Ti 23%", "motion": "stretches Ti–O"}, {"frequency_cm-1": 481, "symmetry": "Bg", "relative_intensity": null, "raman_active": true, "kinetic_energy": "O 92%", "motion": "stretches Ti–O"}, {"frequency_cm-1": 481, "symmetry": "Ag", "relative_intensity": null, "raman_active": true, "kinetic_energy": "O 81%, Ti 19%"}, {"frequency_cm-1": 494, "symmetry": "Au (∥ b)", "relative_intensity": 13, "raman_active": false, "kinetic_energy": "O 92%", "motion": "stretches Ti–O"}, {"frequency_cm-1": 495, "symmetry": "Bu (⊥ b)", "relative_intensity": 12, "raman_active": false, "kinetic_energy": "O 88%", "motion": "stretches Ti–O"}, {"frequency_cm-1": 504, "symmetry": "Ag", "relative_intensity": null, "raman_active": true, "kinetic_energy": "O 86%"}, {"frequency_cm-1": 513, "symmetry": "Bu (⊥ b)", "relative_intensity": 11, "raman_active": false, "kinetic_energy": "O 88%", "motion": "stretches Ti–O"}, {"frequency_cm-1": 517, "symmetry": "Au (∥ b)", "relative_intensity": 12, "raman_active": false, "kinetic_energy": "O 95%", "motion": "stretches Ti–O"}, {"frequency_cm-1": 530, "symmetry": "Bg", "relative_intensity": null, "raman_active": true, "kinetic_energy": "O 90%", "motion": "stretches Ti–O"}, {"frequency_cm-1": 560, "symmetry": "Bg", "relative_intensity": null, "raman_active": true, "kinetic_energy": "O 81%, Ti 18%", "motion": "stretches Ti–O"}, {"frequency_cm-1": 572, "symmetry": "Au (∥ b)", "relative_intensity": 12, "raman_active": false, "kinetic_energy": "O 76%, Ti 24%", "motion": "stretches Ti–O"}, {"frequency_cm-1": 578, "symmetry": "Bu (⊥ b)", "relative_intensity": 52, "raman_active": false, "kinetic_energy": "O 74%, Ti 26%", "motion": "stretches Ti–O"}, {"frequency_cm-1": 592, "symmetry": "Ag", "relative_intensity": null, "raman_active": true, "kinetic_energy": "O 91%", "motion": "stretches Ti–O"}, {"frequency_cm-1": 620, "symmetry": "Bg", "relative_intensity": null, "raman_active": true, "kinetic_energy": "O 89%", "motion": "stretches Ti–O"}, {"frequency_cm-1": 629, "symmetry": "Ag", "relative_intensity": null, "raman_active": true, "kinetic_energy": "O 79%, Ti 21%", "motion": "stretches Ti–O"}, {"frequency_cm-1": 631, "symmetry": "Bg", "relative_intensity": null, "raman_active": true, "kinetic_energy": "O 81%, Ti 18%", "motion": "stretches Ti–O"}, {"frequency_cm-1": 635, "symmetry": "Au (∥ b)", "relative_intensity": 23, "raman_active": false, "kinetic_energy": "O 82%, Ti 18%", "motion": "stretches Ti–O"}, {"frequency_cm-1": 641, "symmetry": "Bu (⊥ b)", "relative_intensity": 29, "raman_active": false, "kinetic_energy": "O 84%, Ti 16%", "motion": "stretches Ti–O"}, {"frequency_cm-1": 656, "symmetry": "Ag", "relative_intensity": null, "raman_active": true, "kinetic_energy": "O 81%, Ti 19%", "motion": "stretches Ti–O"}, {"frequency_cm-1": 658, "symmetry": "Bu (⊥ b)", "relative_intensity": 10, "raman_active": false, "kinetic_energy": "O 94%", "motion": "stretches Ti–O"}, {"frequency_cm-1": 690, "symmetry": "Bg", "relative_intensity": null, "raman_active": true, "kinetic_energy": "O 93%", "motion": "stretches Ti–O"}, {"frequency_cm-1": 701, "symmetry": "Au (∥ b)", "relative_intensity": 0, "raman_active": false, "kinetic_energy": "O 92%", "motion": "stretches Ti–O"}, {"frequency_cm-1": 701, "symmetry": "Bu (⊥ b)", "relative_intensity": 6, "raman_active": false, "kinetic_energy": "O 90%", "motion": "stretches Ti–O"}, {"frequency_cm-1": 724, "symmetry": "Ag", "relative_intensity": null, "raman_active": true, "kinetic_energy": "O 95%", "motion": "stretches Ti–O"}, {"frequency_cm-1": 738, "symmetry": "Bg", "relative_intensity": null, "raman_active": true, "kinetic_energy": "O 76%, Ti 23%", "motion": "stretches Ti–O"}, {"frequency_cm-1": 746, "symmetry": "Bg", "relative_intensity": null, "raman_active": true, "kinetic_energy": "O 94%", "motion": "stretches Ti–O"}, {"frequency_cm-1": 749, "symmetry": "Bu (⊥ b)", "relative_intensity": 10, "raman_active": false, "kinetic_energy": "O 93%", "motion": "stretches Ti–O"}, {"frequency_cm-1": 755, "symmetry": "Au (∥ b)", "relative_intensity": 2, "raman_active": false, "kinetic_energy": "O 79%, Ti 20%", "motion": "stretches Ti–O"}, {"frequency_cm-1": 786, "symmetry": "Ag", "relative_intensity": null, "raman_active": true, "kinetic_energy": "O 84%, Ti 16%", "motion": "stretches Ti–O"}, {"frequency_cm-1": 786, "symmetry": "Au (∥ b)", "relative_intensity": 0, "raman_active": false, "kinetic_energy": "O 83%, Ti 17%", "motion": "stretches Ti–O"}]}, "structure": {"cell": {"a": 13.235, "b": 4.991, "c": 12.79, "beta": 111.08}, "sites": [["Lu", "8f", 0.1883, -0.0021, 0.1156], ["Ti", "8f", 0.0319, 0.4815, 0.4031], ["Ti", "8f", 0.1118, 0.0161, 0.8236], ["O", "4e", 0, 0.6819, 0.25], ["O", "8f", 0.0427, 0.1607, 0.1681], ["O", "8f", 0.0763, 0.3504, 0.5551], ["O", "8f", 0.1275, 0.2024, 0.9545], ["O", "8f", 0.1641, 0.3103, 0.39], ["O", "8f", 0.2202, 0.1539, 0.7885]], "relaxed_in": "r²SCAN", "starting_structure": "a guess, made by putting other elements into another crystal's structure, and relaxing or resizing it with learned potentials"}, "ground_state": {"method": "r²SCAN", "program": "dft", "energy_above_hull_meV_per_atom": 5, "magnetic_order": "none"}, "notes_on_the_results": {"notes": ["The Born charges, as means over directions and each element's atoms, are 4.32 for Lu, 5.11 for Ti and −2.64 for O. A line's dipole needn't follow from the mean Born charges, since their principal values run from 3.67 to 6.65 for Ti and from −4.34 to −1.08 for O."]}, "run_times": {"this_property": ["r²SCAN DFPT Γ-point phonons, permittivity and Born charges with their ground state (34 atoms, 30 k-points, further k-points of its own for the field's response): 2.1 min on 16 vCPUs (AMD EPYC)."]}}